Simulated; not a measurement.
{"title": "Diffusion of Ta through WC, as an interstitial", "series": ["Guests in WC, between the sites", "Ta in conducting carbides, between the sites"], "method": "Plane-wave PAW DFT in our DFT code, in a neutral periodic cell of the ideal crystal, of fixed size, at 0 K, with no zero-point energy or spin–orbit coupling. The learned potentials PET-MAD-S 1.6 and PET-OMat-S 1.0 proposed starting structures, and give none of the values. r²SCAN relaxed them with quicker settings: a 2×2×2 k-mesh, a smearing of 0.2 eV, coarser grids, larger cores for a host's late metals, and plane waves that fade out around 390 eV. r²SCAN's energies are single points at those structures, on a 6×6×6 mesh (interpolated from a coarser one) with that cutoff at 390 eV and a search for lower electronic and magnetic states, and are extrapolated from a smearing of 0.1 eV to none. PBEsol, RPBE and optB86b-vdW gave single points on the coarse mesh, with spin only where r²SCAN has moments and with those structures stretched to each one's own lattice, and take r²SCAN's correction for the mesh. Tantalum has 13 valence electrons.", "search": "As the barrier was high, each potential led a search of its own. In the one that is kept, the potential found 45 forms and tried 185 paths between them. Over both, r²SCAN made 92 relaxations, screened the saddles that could matter by single points, and made 98 climbing-image elastic bands, from bent starts. No saddle's vibrations were calculated. The search lets the guest push out a host atom that stays near, but adds no other defect to the ideal crystal. This is diffusion through the perfect lattice, while in a real film grain boundaries are often much faster.", "definitions": "The migration barrier is the highest saddle of the lowest path found on which the guest can travel without end, over the defect's lowest form. The highest saddle over the guest's own element is the solution energy plus the barrier. The guest comes from body-centred cubic Ta. The host's formation energy takes its carbon from diamond. A relaxation volume is by how much the defect would swell the crystal at a fixed shape (which the bulk modulus also assumes), and directions are on the conventional cell's three axes.", "known_errors": "Interstitials' barriers in compounds haven't been checked against measurements. In tests, a final mesh 1.6 times as dense moved 9 barriers by 0.01 eV on average (0.4% of their size, and 0.03 eV at most), and 21 vacancies' formation energies by 0.03 eV on average (1.4% of their size, and 0.13 eV at most). Cells of twice the size moved 14 barriers by 0.09 eV on average (3.0% of their size, and 0.39 eV at most), and 12 vacancies' formation energies by 0.07 eV on average (2.3% of their size, and 0.29 eV at most). VASP in our DFT code's place moved 7 barriers by 0.01 eV on average (0.3% of their size, and 0.02 eV at most), and 4 vacancies' formation energies by 0.01 eV on average (0.3% of their size, and 0.02 eV at most). The search can miss a lower path or form. Of 53 routes that a test searched again, twice as hard and with other potentials, 4 ended with a saddle or a resting form over 0.1 eV lower, and 2 with one that much higher, by up to 23% of the barrier. ", "doubts": ["Some of these results are doubtful; see the notes after them."], "host": {"name": "WC", "structure": "WC type", "space_group": "P-6m2 (187)", "r²SCAN lattice constants, Å": [2.913, 2.913, 2.836], "r²SCAN bulk modulus, GPa": 404, "supercell": "128 sites, at least 11.34 Å from their images", "formation energy, eV per atom": {"r²SCAN": -0.23, "PBEsol": -0.25, "RPBE": -0.2, "optB86b-vdW": -0.25}, "r²SCAN mean Bader charges, e": {"W": 1.49, "C": -1.49}, "r²SCAN chemical potentials, in eV from the pure elements'": {"W-rich": {"W": 0.0, "C": -0.46}, "C-rich": {"W": -0.46, "C": 0.0}}}, "values": {"migration barrier, eV": {"r²SCAN": 3.74, "PBEsol": 4.04, "RPBE": 3.67, "optB86b-vdW": 3.78}, "solution energy, eV": {"r²SCAN": 11.33, "PBEsol": 11.07, "RPBE": 10.93, "optB86b-vdW": 11.02}, "highest saddle over the guest's own element, eV": {"r²SCAN": 15.07, "PBEsol": 15.12, "RPBE": 14.61, "optB86b-vdW": 14.8}, "directions": "That barrier is for travel in all three dimensions.", "with the guest never resting on a host atom's site": {"lowest such form over the lowest of all, eV": {"r²SCAN": 1.0, "PBEsol": 0.83, "RPBE": 0.96, "optB86b-vdW": 0.89}, "migration barrier from that form, eV": {"r²SCAN": 2.97, "PBEsol": 3.32, "RPBE": 2.92, "optB86b-vdW": 3.02}}, "agreement": "r²SCAN, PBEsol, RPBE and optB86b-vdW put the migration barrier from 3.67 to 4.04 eV, a spread of 10% of r²SCAN's value."}, "rates": {"about": "Each is log₁₀ of a rate in s⁻¹, as ν exp(−E/kT) with that functional's energy. ν is 4.5 THz, the frequency in a sine-shaped well of the limiting hop's r²SCAN height, length and mass. That leaves out the entropy and the number of equivalent hops, which can add two or more decades, and an error of 0.1 eV is 0.75 decades at 400 °C.", "one interstitial's passages over the highest saddle": {"100 °C": {"r²SCAN": -37.8, "PBEsol": -41.9, "RPBE": -36.9, "optB86b-vdW": -38.4}, "400 °C": {"r²SCAN": -15.3, "PBEsol": -17.6, "RPBE": -14.8, "optB86b-vdW": -15.6}, "800 °C": {"r²SCAN": -4.9, "PBEsol": -6.3, "RPBE": -4.6, "optB86b-vdW": -5.1}}}, "the lowest form, in r²SCAN": {"form": "The guest is on a site of W, 0.07 Å from its centre. Empty or shared site: C (2.2 Å from the guest). An atom of C (2.3 Å from the guest) lies off the sites, 1.58 Å from an atom of C. An atom of W (2.9 Å from the guest) lies off the sites, 2.16 Å from an atom of C.", "guest's nearest atoms' distances, Å": {"C": [2.21, 2.21, 2.21, 2.25, 2.27, 2.34], "W": [2.83]}, "guest's Bader charge, e": 1.76, "guest's Bader volume, Å³": 10.9, "guest's moment, μB": 0.0, "relaxation volume, Å³": 22.0, "atoms around the guest (x y z from it, Å)": "C -1.44 -0.81 -1.47; C 1.49 -0.80 -1.42; C 1.46 -0.81 1.46; C 0.02 1.75 -1.42; C 0.00 1.74 1.46; C -1.64 0.86 1.43; W 0.03 0.05 -2.83; W 0.01 0.01 2.88; W 1.51 -2.49 0.01; W -2.22 -1.22 1.44; W 2.93 0.05 0.02; W 1.48 2.57 0.01; W -1.32 -2.69 -0.15; W -1.42 2.66 -0.01; W -3.08 0.24 -0.21"}, "the highest saddle, in r²SCAN": {"on a hop in which": "an atom of C moves 1.74 Å, an atom of W moves 1.59 Å and the guest moves 1.49 Å", "guest's nearest atoms' distances, Å": {"C": [1.9, 2.19, 2.21], "W": [2.24, 2.26]}, "guest's Bader charge, e": 1.24, "guest's Bader volume, Å³": 10.5, "guest's moment, μB": 0.0, "relaxation volume, Å³": 26.9, "atoms around the guest (x y z from it, Å)": "C -1.02 0.91 -1.31; C -0.75 0.86 1.87; C 0.71 -1.84 -0.99; W -1.08 -1.82 0.74; W 0.99 1.96 0.56; C 2.16 0.77 -0.97; W 2.33 -0.95 0.47; C 0.76 -1.76 1.87; W -0.81 -0.97 -2.44; W -2.25 1.63 0.42; W 0.68 1.63 -2.41; C 2.23 0.78 1.91; C -2.30 -1.85 -1.02; W 2.14 -0.93 -2.39; W -0.76 -0.89 3.29"}, "path": {"about": "Energies here are r²SCAN's with the quicker settings, over form A, which is the lowest with the final ones. These hops can be repeated without end, and each round advances the guest by 2.52 Å along [2 1 0] on average.", "forms": {"A": {"energy, eV": 0.0, "form": "The guest is on a site of W, 0.07 Å from its centre. Empty or shared site: C (2.2 Å from the guest). An atom of C (2.3 Å from the guest) lies off the sites, 1.58 Å from an atom of C. An atom of W (2.9 Å from the guest) lies off the sites, 2.16 Å from an atom of C."}, "B": {"energy, eV": -0.01, "form": "The guest is on a site of W, 0.34 Å from its centre. Empty or shared site: C (2.5 Å from the guest). An atom of C (2.2 Å from the guest) lies off the sites, 1.55 Å from an atom of C. An atom of W (2.4 Å from the guest) lies off the sites, 2.13 Å from an atom of C."}, "C": {"energy, eV": 3.29, "form": "The guest lies off the sites, 1.25 Å from the nearest."}, "D": {"energy, eV": 1.86, "form": "The guest is on a site of W, 0.09 Å from its centre. An atom of W (3.1 Å from the guest) lies off the sites, 1.79 Å from an atom of C."}, "E": {"energy, eV": 0.43, "form": "The guest is on a site of W, 0.28 Å from its centre. Empty or shared site: C (2.5 Å from the guest). An atom of W (2.4 Å from the guest) lies off the sites, 2.13 Å from an atom of C. An atom of C (3.9 Å from the guest) lies off the sites, 1.55 Å from an atom of C."}}, "hops": [{"from": "B", "to": "C", "in which": "an atom of C moves 1.74 Å, an atom of W moves 1.59 Å and the guest moves 1.49 Å", "top, eV": 3.75}, {"from": "C", "to": "B", "in which": "an atom of C moves 1.74 Å, an atom of W moves 1.59 Å and the guest moves 1.49 Å", "top, eV": 3.75}, {"from": "B", "to": "A", "in which": "an atom of W moves 1.57 Å", "top, eV": 1.9}, {"from": "A", "to": "D", "in which": "an atom of C moves 1.62 Å", "top, eV": 1.96}, {"from": "D", "to": "A", "in which": "an atom of C moves 1.62 Å", "top, eV": 1.96}, {"from": "A", "to": "B", "in which": "an atom of W moves 1.57 Å", "top, eV": 1.9}, {"from": "B", "to": "E", "in which": "an atom of C moves 3.09 Å", "top, eV": 2.35}, {"from": "E", "to": "B", "in which": "an atom of C moves 1.64 Å, an atom of C moves 1.62 Å and an atom of W moves 1.38 Å", "top, eV": 2.42}]}, "notes_on_the_results": {"doubts": ["The search stopped with hops still untried that might give a lower path."]}, "run_times": ["r²SCAN relaxation of the perfect supercell, in our DFT code (128 atoms): 47 s on 16 vCPUs (AMD EPYC).", "r²SCAN single points at the full cutoff, on the fine mesh with a search for lower electronic states, and on the coarse mesh, in our DFT code (128 atoms): 577 s on 16 vCPUs (AMD EPYC).", "single points in PBEsol, RPBE, optB86b-vdW, in our DFT code (128 atoms): 96 s on 8 vCPUs (AMD EPYC).", "relaxations of a reference crystal or molecule in each functional, in our DFT code, 8 runs (1 to 8 atoms): 4 to 17 s each on 8 vCPUs (AMD EPYC).", "a search for forms and paths with the learned potential PET-OMat-S 1.0, which only proposes structures, 2 runs (129 atoms): 4,110 to 4,378 s each on 8 vCPUs (AMD EPYC, Intel Xeon).", "a stretch of the search for the lowest path, which is many r²SCAN relaxations and elastic bands, in our DFT code, 12 runs (129 atoms): 2,518 to 6,088 s each on 16 vCPUs (AMD EPYC, AMD EPYC 9755, Intel Xeon).", "a search for forms and paths with the learned potential PET-MAD-S 1.6, which only proposes structures (129 atoms): 19,925 s on 8 vCPUs (AMD EPYC).", "a stretch of the search for the lowest path, which is many r²SCAN relaxations and elastic bands, in our DFT code (129 atoms): 2,450 s on one H100.", "r²SCAN single points at the full cutoff, on the fine mesh with a search for lower electronic states, and on the coarse mesh, in our DFT code, 6 runs (129 atoms): 29 to 42 s each on one H100.", "single points in PBEsol, RPBE, optB86b-vdW, in our DFT code (129 atoms): 38 s on one H100."]}